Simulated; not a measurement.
{"property": "the segregation of a surface solute to a step, and its effect on the step's energy", "crystal": "fcc Cu", "terrace": "(111)", "step": "the B step (close-packed, with a triangular microfacet)", "guest": "Ru", "series": ["Solutes at the B step (close-packed, with a triangular microfacet) on Cu(111), by the guest", "Ru as a solute at steps, by the surface and its step"], "method": "Plane-wave PAW DFT in VASP 6.6.1, in r²SCAN+rVV10, PBEsol and RPBE, with the datasets Cu and Ru (made for PBE), a cutoff of 400 eV and 0.3 eV of first-order Methfessel–Paxton smearing, from which the energies are extrapolated to none. In rVV10, b is 11.95. PBEsol relaxed the atoms, keeping their symmetry, until no force passed 0.019 eV/Å, with rough real-space projectors and 8 k-points in the whole zone. Each method's energy is a single point on that structure, stretched to the method's own bulk lattice, on 18 k-points in PBEsol and as dense a mesh in the others. The guest began with 3 μB (shared over all its dataset's valence electrons) in every run, with collinear spins, from a density without spin. The guest's moment is that within its PAW sphere. There is no spin–orbit, zero-point or thermal term. No reconstruction was tried, though some real faces and edges have one. The slab is a (332) vicinal face of 81 atoms, about 5 layers thick with its lowest 39 atoms held, whose terraces are 11.7 Å wide. It has one guest in each 7.6 Å along the steps. All sites share that cell and k-mesh, and the single points have a dipole correction.", "definitions": "The guest took the place of one Cu atom in the top layer: in the terrace's middle, in the step's edge, or in its foot, which is the lower terrace's first bare row. It was also added against the step, where the next row would begin, and in each sort of hollow in the terrace's middle. Those slabs have one more Cu atom, which is counted at the bulk metal's energy, as if it came from a kink. Deeper sites, kinks and pairs of guests weren't tried, and any of them may lie lower. The binding is the lowest energy in the terrace's middle less the lowest at the step, so a positive one means that the guest gathers at steps. The ratio of occupancies is the Boltzmann factor of that alone, for dilute guests in equilibrium. The change in the step's energy is for moving one guest from the terraces to each 7.6 Å of step. Distances are PBEsol's, with the edge and the terrace's plane taken at the unrelaxed sites, and neighbours' coordinates are along the step, across it towards the lower terrace, and up from the terrace. A change in the work function is from the clean slab's, is converged only to about 0.04 eV, and is left out where a run's density hadn't settled enough for that.", "known_errors": "This method missed our check against 30 observations of whether a guest gathers at steps, which asked it to beat always guessing steps. The sign of r²SCAN+rVV10's binding was right in 27 of the 29 that it was run on, and PBEsol's and RPBE's in 28 of 30, exactly as many as by that guess. Every wrong sign was that of a binding within about 0.06 eV of zero, and r²SCAN+rVV10's for Fe in Pt compared unlike magnetic states. The test is weak: only two of the observed guests stay on terraces, several were seen as rows and not as single atoms, and it doesn't test the binding's size. Those counts are for our usual k-mesh. On a denser one, r²SCAN+rVV10's binding of S on Cu(100) goes from just under zero to 0.02 eV, which makes that sign wrong too. The cell's size is the largest numerical error that we found. In PBEsol tests of guests on Cu, Mo and Ru, terraces about 1.5 times as wide moved the binding by 0.01 to 0.12 eV, which is 5 to 40% of those over 0.1 eV. From five to seven layers, that of Cu in Mo ranged from 0.30 to 0.35 eV. From five to eight, that of In in Cu fell from 0.13 to 0.09 eV, though on a denser k-mesh only from 0.11 to 0.10. Denser meshes moved four guests' bindings by at most 0.02 eV (17%), but that of S on a thinner slab of Cu(100) from 0.03 to 0.06 eV. For 40 guests on Cu and Ag that we chose for their sensitivity to the mesh, one 1.4 times as dense each way as our usual one moved the bindings by a median of 0.03 eV and by at most 0.05 eV, and those over 0.1 eV by 4 to 30%. On Al, a mesh 1.7 times as dense each way as our usual one moved them by up to 0.05 eV, which took that of Ag from 0.25 to 0.20 eV (20%). Relaxing in each method moved those of In and O on Cu, which have no spin, by under 0.01 eV (5%). In r²SCAN+rVV10 it lowered that of Mo in Cu, whose moment differs between methods, by 0.03 eV (19%). Randomly moved starts found no lower site in four cases.", "binding_to_the_step_eV": {"r²SCAN+rVV10": 0.26, "PBEsol": 0.31, "RPBE": 0.28}, "agreement": "The methods agree on its sign, and their range is 17% of their mean.", "energies_relative_to_that_in_the_terrace_eV": {"in the edge": {"r²SCAN+rVV10": 0.41, "PBEsol": 0.52, "RPBE": 0.45}, "in the foot": {"r²SCAN+rVV10": -0.26, "PBEsol": -0.31, "RPBE": -0.28}, "added against the step": {"r²SCAN+rVV10": 0.97, "PBEsol": 1.3, "RPBE": 1.06}, "added on the terrace": {"r²SCAN+rVV10": 1.97, "PBEsol": 2.47, "RPBE": 1.96}}, "lowest_at_the_step": {"r²SCAN+rVV10": "in the foot", "PBEsol": "in the foot", "RPBE": "in the foot"}, "check_of_the_k_mesh": "On the relaxations' mesh, which is about 1.5 times as coarse each way, PBEsol's binding changes by +45 meV (15%), and its energies relative to the terrace by up to 75 meV.", "log10_of_the_ratio_of_the_best_step_site's_occupancy_to_the_best_terrace_site's": {"25 °C": {"r²SCAN+rVV10": 4.4, "PBEsol": 5.2, "RPBE": 4.7}, "200 °C": {"r²SCAN+rVV10": 2.8, "PBEsol": 3.3, "RPBE": 3.0}, "400 °C": {"r²SCAN+rVV10": 1.9, "PBEsol": 2.3, "RPBE": 2.1}}, "change_in_the_step's_energy_at_this_coverage_meV_per_ang": {"r²SCAN+rVV10": -34, "PBEsol": -41, "RPBE": -36}, "clean_step_energy_from_thicker_slabs_meV_per_ang": {"r²SCAN+rVV10": 125, "PBEsol": 119, "RPBE": 84}, "second_start_of_the_spin": "Where the guest kept a moment in r²SCAN+rVV10, that method began again from PBEsol's magnetic state, and the lower end counts. The two ends agreed within 0.01 eV.", "sites": [{"site": 1, "place": "in the terrace", "nearest_atoms": "3 Cu beneath the surface at 2.50 to 2.51 Å and 6 Cu of the terrace at 2.52 to 2.53 Å", "above_the_terrace's_plane_ang": -0.06, "energy_relative_to_that_in_the_terrace_eV": {"r²SCAN+rVV10": 0.0, "PBEsol": 0.0, "RPBE": 0.0}, "change_in_the_work_function_eV": {"PBEsol": 0.04}, "moment_muB": {"r²SCAN+rVV10": 0.7, "PBEsol": 0.0, "RPBE": 0.0}, "neighbours_from_the_guest_ang": ["Cu 0.00 -1.49 -2.01", "Cu 1.27 0.72 -2.04", "Cu -1.27 0.72 -2.04", "Cu 1.27 2.18 0.04", "Cu -1.27 2.18 0.04", "Cu 1.27 -2.19 0.11", "Cu 2.53 0.00 0.05", "Cu -1.27 -2.19 0.11", "Cu -2.53 0.00 0.05"]}, {"site": 2, "place": "in the edge", "nearest_atoms": "1 Cu beneath the surface at 2.44 Å, 2 Cu of the foot at 2.49 Å, 2 Cu of the terrace at 2.49 Å and 2 Cu of the edge at 2.53 Å", "beyond_the_edge_ang": -0.09, "above_the_edge_ang": -0.1, "energy_relative_to_that_in_the_terrace_eV": {"r²SCAN+rVV10": 0.41, "PBEsol": 0.52, "RPBE": 0.45}, "change_in_the_work_function_eV": {"PBEsol": 0.04}, "moment_muB": {"r²SCAN+rVV10": 1.6, "PBEsol": 0.5, "RPBE": 1.2}, "neighbours_from_the_guest_ang": ["Cu 0.00 -1.36 -2.02", "Cu -1.27 0.89 -1.96", "Cu -1.26 -2.15 0.05", "Cu 1.27 0.89 -1.96", "Cu 1.26 -2.15 0.05", "Cu 2.53 0.01 0.00", "Cu -2.53 0.01 0.00"]}, {"site": 3, "place": "in the foot", "nearest_atoms": "2 Cu of the edge at 2.50 Å, 2 Cu of the terrace at 2.52 Å, 2 Cu of the foot at 2.53 Å and 5 Cu beneath the surface at 2.54 to 2.59 Å", "beyond_the_edge_ang": 0.78, "above_the_edge_ang": -2.05, "energy_relative_to_that_in_the_terrace_eV": {"r²SCAN+rVV10": -0.26, "PBEsol": -0.31, "RPBE": -0.28}, "change_in_the_work_function_eV": {"PBEsol": 0.07}, "moment_muB": {"r²SCAN+rVV10": 0.0, "PBEsol": 0.0, "RPBE": 0.0}, "neighbours_from_the_guest_ang": ["Cu 1.27 -0.87 1.97", "Cu -1.27 -0.87 1.97", "Cu 1.27 2.18 0.01", "Cu -1.27 2.18 0.01", "Cu 2.53 0.02 0.01", "Cu -2.53 0.02 0.01", "Cu 1.27 0.68 -2.09", "Cu -1.27 0.68 -2.09", "Cu 0.00 -1.51 -2.10", "Cu 1.27 -2.25 -0.06", "Cu -1.27 -2.25 -0.06"]}, {"site": 4, "place": "added against the step", "nearest_atoms": "1 Cu of the foot at 2.41 Å, 2 Cu of the terrace at 2.46 Å and 2 Cu of the edge at 2.48 Å", "beyond_the_edge_ang": 2.05, "above_the_edge_ang": -0.17, "energy_relative_to_that_in_the_terrace_eV": {"r²SCAN+rVV10": 0.97, "PBEsol": 1.3, "RPBE": 1.06}, "change_in_the_work_function_eV": {"PBEsol": -0.09}, "moment_muB": {"r²SCAN+rVV10": 2.1, "PBEsol": 1.4, "RPBE": 1.8}, "neighbours_from_the_guest_ang": ["Cu 0.00 -1.34 -2.00", "Cu -1.28 0.92 -1.89", "Cu 1.28 0.92 -1.89", "Cu -1.26 -2.13 0.08", "Cu 1.26 -2.13 0.08"]}, {"site": 5, "place": "added on the terrace", "nearest_atoms": "4 Cu of the terrace at 2.34 to 2.67 Å", "above_the_terrace's_plane_ang": 1.73, "energy_relative_to_that_in_the_terrace_eV": {"r²SCAN+rVV10": 1.97, "PBEsol": 2.47, "RPBE": 1.96}, "change_in_the_work_function_eV": {"PBEsol": -0.35}, "moment_muB": {"r²SCAN+rVV10": 2.3, "PBEsol": 1.9, "RPBE": 2.1}, "neighbours_from_the_guest_ang": ["Cu -1.39 -0.09 -1.88", "Cu 1.39 -0.09 -1.88", "Cu 0.00 2.02 -1.63", "Cu 0.00 -2.16 -1.57"]}, {"site": 6, "place": "added on the terrace, in an fcc hollow", "nearest_atoms": "3 Cu of the terrace at 2.37 to 2.38 Å", "above_the_terrace's_plane_ang": 1.74, "energy_above_this_place's_lowest_in_the_relaxations_eV": {"PBEsol": 0.04}, "moment_muB": {"PBEsol": 2.0}}], "clean_slab_in_PBEsol": {"work_function_eV": 4.74, "atom_of_the_terrace": {"neighbours_within_3.0_ang": 9, "filled_d_states'_centre_relative_to_the_Fermi_level_eV": -2.63}, "atom_of_the_foot": {"neighbours_within_3.0_ang": 11, "filled_d_states'_centre_relative_to_the_Fermi_level_eV": -2.85}, "atom_of_the_edge": {"neighbours_within_3.0_ang": 7, "filled_d_states'_centre_relative_to_the_Fermi_level_eV": -2.46}}, "bulk_lattices_ang": {"r²SCAN+rVV10": {"a": 3.571}, "PBEsol": {"a": 3.57}, "RPBE": {"a": 3.677}}, "doubts": ["Some of these results are doubtful; see the notes after them."], "notes_on_the_results": {"doubts": ["In r²SCAN+rVV10 the guest's moment differs by up to 1.5 μB from that with which its site was relaxed, so the structure may not suit that state.", "In RPBE the guest's moment differs by up to 1.1 μB from that with which its site was relaxed, so the structure may not suit that state."]}, "run_times": ["r²SCAN+rVV10 fit of a bulk lattice, in VASP (1 atoms): 269 s on 16 vCPUs (AMD EPYC).", "PBEsol fit of a bulk lattice, in VASP (1 atoms): 50 s on 16 vCPUs (AMD EPYC).", "RPBE fit of a bulk lattice, in VASP (1 atoms): 55 s on 16 vCPUs (AMD EPYC).", "PBEsol relaxation of a slab, in VASP (27 atoms): 444 s on 16 vCPUs (AMD EPYC).", "PBEsol relaxation of a slab, in VASP, 6 runs (81 to 82 atoms): 1,743 to 5,334 s each on 32 vCPUs (AMD EPYC, Intel Xeon).", "PBEsol relaxation of a slab, in VASP, which ended unfinished (82 atoms): 7,577 s on 32 vCPUs (AMD EPYC).", "PBEsol single point of a slab, in VASP, 7 runs (81 to 82 atoms): 619 to 3,317 s each on 32 vCPUs (AMD EPYC).", "r²SCAN+rVV10 single point of a slab, in VASP, 9 runs (81 to 82 atoms): 3,218 to 6,679 s each on 32 vCPUs (AMD EPYC, Intel Xeon).", "RPBE single point of a slab, in VASP, 5 runs (81 to 82 atoms): 1,461 to 3,469 s each on 32 vCPUs (AMD EPYC, Intel Xeon)."]}